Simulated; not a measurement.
{"formula": "RaMn2Sb2", "space_group": "I4/mmm", "property": "Bader charges", "method": {"name": "r²SCAN+rVV10, with Bader's analysis of the density", "program": "our DFT code", "known_error": "In our tests on over 100 crystals, our DFT code's and VASP's mean charges of an element differed by 0.01 e in the median, and by about 0.3 e at most, in perchlorates, where our DFT code's match a calculation with all the electrons."}, "notes": ["A Bader charge is not an oxidation state: in a salt it's usually smaller, and in an alloy it also counts how the atoms share the space.", "Our own script averages the atoms' charges, and gives any maximum of the density on a bond between two like atoms of a non-metal or metalloid to those atoms.", "The values leave out spin–orbit coupling.", "The remaining notes are on the crystal's structure and ground state.", "Nearly all the compounds of Ra from which the hull is built are copies of like elements' compounds, so a missing competing phase is likelier than usual.", "Without a U, the gap in r²SCAN+rVV10 of a compound with moments on an open d shell can be several times too narrow.", "r²SCAN+rVV10 can choose the wrong magnetic order, or give one to a crystal that really has none."], "structure": {"cell": {"a": 4.445, "c": 14.51}, "sites": [["Ra", "2a", 0, 0, 0], ["Mn", "4d", 0, 0.5, 0.25], ["Sb", "4e", 0, 0, 0.361]], "relaxed_in": "r²SCAN+rVV10", "starting_structure": "a guess, made by putting other elements into another crystal's structure, with its cell estimated from like compounds, by learned potentials and a fit to DFT's volumes"}, "values": {"mean_charges_e": {"Ra": 1.38, "Mn": 0.66, "Sb": -1.36}, "mean_basin_volumes_Å3": {"Ra": 32.8, "Mn": 16.2, "Sb": 39.0}}, "ground_state": {"method": "r²SCAN+rVV10", "program": "our DFT code", "energy_above_hull_meV_per_atom": 0, "magnetic_order": "antiferromagnetic"}, "run_times": {"this_property": ["Our DFT code, r²SCAN+rVV10 single point with Bader charges (5 atoms, 288 k-points, spin-polarised): 34 s on 4 vCPUs (AMD EPYC)."]}}